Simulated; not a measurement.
{"formula": "Ni6Ge2H", "space_group": "Fm-3m", "property": "plasma frequency and Fermi velocity", "method": {"name": "r²SCAN", "program": "The DFT code and BoltzTraP2 26.3.1", "known_error": "In our tests on 28 metals, its plasma frequencies missed the measured ones by 13% in the median and were mostly too high, most of all in the magnets Fe and FeSn, at 1.7 and 2.6 times the measured."}, "notes": ["BoltzTraP2 interpolated the bands from 84 irreducible k-points. The sums over the Fermi surface are at 300 K, without spin–orbit coupling. The plasma frequency is Drude's, unscreened. All electrons are taken to have one mean free path λ, which isn't calculated. Correlations that make electrons heavier are left out."], "structure": {"cell": {"a": 7.123}, "sites": [["Ni", "24e", 0.2527, 0, 0], ["Ge", "8c", 0.25, 0.25, 0.25], ["H", "4a", 0, 0, 0]], "relaxed_in": "r²SCAN", "starting_structure": "a guess, made by putting other elements into another crystal's structure, and relaxing or resizing it with learned potentials"}, "values": {"plasma_frequency_eV": 3.49, "rms_fermi_velocity_1e5_m_per_s": 3.64, "resistivity_times_mean_free_path_1e-16_ohm_m2": 15.5}, "ground_state": {"method": "r²SCAN", "program": "dft", "energy_above_hull_meV_per_atom": 0, "magnetic_order": "none"}, "notes_on_the_results": {"notes": ["On their own k-mesh, these sums have 0.35 states per eV and atom at the Fermi level."]}, "run_times": {"this_property": ["r²SCAN single point with band energies, 2 runs (9 atoms, 8×8×8 k-mesh): 16 s (bands at 35 k-points) and 18 s (bands at 84 k-points) on 4 vCPUs (Intel Xeon).", "r²SCAN single point with band energies (9 atoms, 8×8×8 k-mesh, bands at 320 k-points): 33 s on 16 vCPUs (Intel Xeon).", "BoltzTraP2, band interpolation and Boltzmann transport, 2 runs (9 atoms, 6 bands): 9 s (35 irreducible k-points) and 13 s (84 irreducible k-points) on 4 vCPUs (AMD EPYC).", "Together these used 13 vCPU-minutes."]}}